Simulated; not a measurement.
{"material": "amorphous Ge₁₉Si₉Ga₆Se₄₆.₉Te₁₉.₁", "family": "chalcogenide glasses", "design": {"Ge": 19, "As": 0, "Sb": 0, "Si": 9, "Ga": 6, "chalcogens": {"Se": 71, "Te": 29}}, "nominal_atomic_percent": {"Ge": 19, "Si": 9, "Ga": 6, "Se": 46.86, "Te": 19.14}, "method": "One small cell of this glass, which a learned potential quenched from the melt. r²SCAN-D3 in the DFT code relaxed the atoms without spin, in a cell whose volume the potential had set, and HSE06 was run on the result. A gap lies between a cell's highest filled and lowest empty levels at Γ. The gap without tail states leaves about four orbitals per hundred atoms out of each band. The formation energy is from the elements' crystals, with no correction. The quench is many orders of magnitude faster than any real melt's, and the glass has no hydrogen or pores, so a deposited film may be denser or lighter. This composition may crystallise or unmix when it is really melted. In tests r²SCAN-D3 lowered the potential's resting cells by 20 to 75 meV/atom, so the potential's structures are approximate.", "check_against_measurements": "None of these values has been checked against measurements.", "atoms_in_the_cell": {"Ga": 6, "Ge": 15, "Se": 37, "Si": 7, "Te": 15}, "shows_crystalline_order": false, "formation_energy_ev_per_atom": -0.243, "r2scan_gap_ev": 0.714, "r2scan_gap_without_tail_states_ev": 1.491, "hse06_gap_ev": 1.13, "hse06_gap_without_tail_states_ev": 1.965, "relaxation": {"converged": true, "steps": 14, "energy_change_ev": -1.8, "largest_force_left_ev_per_angstrom": 0.052}, "structure_from_the_learned_potential": {"cubic_cell_side_angstrom": 13.606, "positions_angstrom": {"Ga": [[1.354, 11.266, 2.512], [8.905, 10.179, 2.863], [8.563, 0.713, 2.346], [3.393, 9.776, 0.325], [6.928, 6.965, 8.94], [10.156, 5.656, 7.477]], "Ge": [[1.908, 7.794, 3.208], [3.944, 2.613, 0.92], [7.937, 6.35, 12.628], [3.653, 6.834, 9.968], [2.516, 4.506, 1.792], [9.815, 2.993, 4.943], [10.103, 5.3, 12.709], [0.101, 9.554, 12.404], [1.744, 6.173, 0.159], [9.787, 12.861, 5.245], [1.475, 2.806, 5.098], [8.234, 4.152, 1.75], [8.668, 13.172, 8.934], [8.482, 3.452, 9.884], [3.934, 13.519, 3.9]], "Se": [[4.286, 3.75, 12.363], [9.518, 10.53, 5.176], [7.814, 0.392, 4.586], [12.986, 2.201, 6.407], [7.835, 4.185, 4.06], [8.6, 12.06, 1.218], [6.782, 5.896, 1.015], [10.436, 0.116, 7.434], [5.461, 10.753, 13.181], [1.519, 5.025, 6.286], [8.562, 3.84, 7.548], [7.179, 11.622, 7.828], [6.589, 9.616, 2.95], [1.622, 13.435, 3.535], [10.555, 4.528, 1.287], [5.081, 13.217, 1.822], [1.974, 1.407, 13.591], [13.081, 10.663, 10.246], [10.833, 1.649, 2.647], [2.081, 8.475, 9.061], [3.529, 11.849, 8.687], [8.292, 8.736, 12.461], [10.178, 8.239, 2.093], [12.247, 5.227, 8.633], [7.439, 1.288, 10.127], [10.449, 3.5, 11.199], [1.548, 11.356, 0.012], [0.274, 7.527, 1.475], [11.565, 10.62, 13.543], [6.884, 5.194, 10.692], [11.593, 7.126, 12.266], [11.627, 13.274, 3.754], [3.435, 7.578, 12.879], [9.351, 11.564, 10.662], [3.302, 9.768, 2.837], [7.518, 2.153, 0.746], [4.747, 11.739, 5.262]], "Si": [[12.968, 4.462, 6.647], [11.48, 11.696, 11.426], [2.212, 2.946, 11.963], [3.95, 9.608, 8.483], [6.402, 11.349, 1.55], [5.204, 12.619, 7.316], [10.34, 8.627, 13.473]], "Te": [[12.934, 10.335, 3.918], [4.868, 8.742, 6.282], [5.28, 1.525, 7.421], [3.769, 6.002, 3.47], [5.63, 8.897, 10.265], [0.544, 8.326, 5.329], [11.284, 5.47, 5.004], [13.035, 1.189, 9.698], [2.104, 1.845, 9.701], [4.565, 2.288, 4.832], [9.074, 7.918, 7.945], [12.334, 0.336, 12.206], [5.039, 6.144, 7.284], [0.48, 4.786, 11.935], [0.327, 3.631, 2.802]]}}, "structure_relaxed_by_dft": {"cubic_cell_side_angstrom": 13.606, "positions_angstrom": {"Ga": [[1.309, 11.36, 2.209], [8.904, 9.996, 2.935], [8.575, 0.645, 2.392], [3.517, 9.96, 0.157], [7.124, 7.238, 8.74], [10.232, 5.609, 7.568]], "Ge": [[1.963, 7.852, 3.086], [3.822, 2.238, 0.723], [7.87, 6.246, 12.646], [3.666, 6.907, 10.477], [2.938, 4.443, 1.735], [9.835, 2.785, 4.997], [10.047, 5.164, 12.759], [0.15, 9.571, 11.971], [2.094, 6.136, 0.123], [9.701, 12.681, 5.3], [1.612, 3.319, 5.162], [8.12, 4.035, 1.832], [8.606, 13.134, 8.947], [8.203, 3.521, 9.87], [3.842, 13.502, 3.879]], "Se": [[4.506, 3.171, 12.1], [9.487, 10.355, 5.247], [7.862, 0.416, 4.67], [13.418, 2.155, 6.206], [7.885, 4.137, 4.138], [8.663, 11.96, 1.354], [6.65, 5.718, 0.972], [10.42, 13.54, 7.467], [5.582, 11.006, 13.057], [1.606, 5.185, 6.662], [8.465, 3.898, 7.602], [7.083, 11.664, 7.874], [6.566, 9.45, 2.808], [1.6, 13.533, 3.248], [10.437, 4.459, 1.348], [4.965, 13.058, 1.825], [1.438, 2.067, 13.552], [12.943, 10.878, 9.986], [10.811, 1.628, 2.774], [2.067, 8.531, 9.444], [3.439, 11.856, 8.784], [8.254, 8.588, 12.446], [10.178, 8.089, 2.074], [12.174, 4.796, 8.811], [7.139, 1.281, 9.968], [9.953, 3.2, 11.422], [1.579, 11.35, 13.287], [0.474, 7.477, 1.262], [11.529, 10.419, 13.3], [6.799, 5.408, 10.619], [11.623, 6.891, 12.368], [11.598, 13.24, 3.903], [3.873, 7.643, 13.025], [9.172, 11.655, 10.752], [3.232, 9.901, 2.619], [7.372, 2.011, 0.881], [4.791, 11.87, 5.33]], "Si": [[13.069, 4.364, 6.805], [11.39, 11.75, 11.332], [2.298, 2.997, 11.694], [3.881, 9.593, 8.578], [6.41, 11.284, 1.548], [5.086, 12.704, 7.43], [10.297, 8.423, 13.467]], "Te": [[12.837, 10.347, 3.442], [4.638, 8.793, 6.277], [5.319, 1.654, 7.561], [3.894, 6.187, 3.458], [5.759, 8.992, 10.165], [0.649, 8.7, 5.125], [11.364, 5.329, 5.163], [12.731, 1.788, 10.36], [1.771, 1.608, 9.662], [4.149, 2.332, 5.013], [9.543, 7.913, 8.422], [12.184, 0.186, 12.544], [5.372, 6.258, 7.1], [1.146, 5.3, 11.436], [0.653, 3.752, 2.851]]}}, "run_times": ["a learned potential's quench at 0.5 K/ps in LAMMPS, 4 melts to a run, 4 runs (399 to 401 atoms): 4,964 to 5,329 s each on 4 vCPUs (Intel Xeon).", "a learned potential's quench of 6 small cells in LAMMPS (78 atoms): 187 s on 4 vCPUs (Intel Xeon).", "r²SCAN-D3 relaxation, 6 runs (77 to 80 atoms): 87 to 570 s each on 16 vCPUs (AMD EPYC, Intel Xeon).", "r²SCAN-D3 single point, 6 runs (77 to 80 atoms): 9 to 16 s each on 16 vCPUs (AMD EPYC, Intel Xeon).", "HSE06 single point, 6 runs (77 to 80 atoms): 29 to 43 s each on 16 vCPUs (AMD EPYC)."]}